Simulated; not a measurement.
{"material": "R3m InGaZnO₄(11-20) on Pnnm PtO₂(110)", "family": "junctions of semiconductors and insulators", "design": {"substrate": "PtO2", "film": "InGaZnO4", "fit": 1}, "method": "One abrupt interface between two stoichiometric slabs in vacuum, at 0 K, with the film strained to the substrate. Indices are on the axes of each space group's standard setting. Each crystal was relaxed beforehand in r²SCAN+rVV10 in VASP. The learned potential PET-MAD ranked its faces and endings, and with D3 chose the arrangement, and but for magnetic metals and some other magnets set the film's thinning and inner displacements and each slab's far face, which DFT holds as they are. r²SCAN+rVV10 in our DFT code (PAW, 480 eV, dipole correction) relaxed up to 6 Å on each side of the interface, and the same atoms of each slab alone, for up to three pairs of endings. The values are those of the pair with the highest work of separation less the cost of its two cuts, which is the potential's less what the bare slabs gain in DFT. Band edges are those of the unstrained bulk crystals in HSE06, plus any spin–orbit shift from r²SCAN in VASP, lined up by the atoms' potentials in each slab's middle, and followed to the interface along any field there.", "check_against_measurements": {"summary": "The valence offsets were compared with published measurements on 103 pairs, whatever face was measured, and the conduction offsets on 40, many of them derived from measured gaps. They were 0.91 and 0.93 eV off (root mean square). Half of the valence offsets were within 0.38 eV, but 19 missed by over 1 eV, and the worst by 3.9 eV. Sorted afterwards, those with a face that is said to be made neutral by a partly filled plane, or with a warning of a field, did no better than predicting no change, and those with a gap of over 6 eV were about 1.2 eV off. The work and the dipole are unchecked. About a fifth of the library was added after this comparison: most of its magnets, ordered alloys and semimetals, every crystal of over 24 atoms, and those with Pr, Nd or a noble gas.", "properties": {"valence offset": {"bar": "missed, with a mean error in a change of 0.92 eV, against a bar of 0.35 and 1.76 for predicting no change", "least_change_taken_as_resolved": "0.95 eV"}, "conduction offset": {"bar": "missed, with a mean error in a change of 0.70 eV, against a bar of 0.35 and 1.42 for predicting no change", "least_change_taken_as_resolved": "0.95 eV"}}}, "known_limit": "Our DFT code often warns that a k-mesh, which is shifted off Γ, lacks the crystal's symmetry. For 107 bulk crystals with that warning, the HSE06 gaps were within 0.1 eV of VASP's. Its effect on the slabs is untested.", "warnings": ["InGaZnO₄ is a small ordered cell, which stands for a crystal whose mixed atoms are usually disordered. Its gap and band edges may differ from a random one's by a few tenths of an eV.", "Nothing tests how far the two crystals would react in time, or whether this interface could be grown. Other faces, endings or oxygen contents can give very different values."], "caution": "Some of these results are doubtful; see the notes after them.", "substrate": {"formula": "PtO2", "space_group": "Pnnm", "lattice_lengths_A": [4.501, 4.525, 3.154], "face": "(110)", "cells_in_the_ending": 1, "outer_planes_before_relaxing": "O, O at 0.9 Å, Pt₂ at 1.2 Å, O at 1.5 Å", "on_the_relaxed_bare_face": "each element's outermost atom lies at a depth of 0.0 Å for O and 1.2 Å for Pt", "hse06_gap_eV": 2.11, "r2scan_rvv10_gap_without_spin_orbit_coupling_eV": 0.87, "spin_orbit_coupling_included": true, "bare_ionisation_energy_eV": 8.44, "bare_electron_affinity_eV": 6.33}, "film": {"formula": "InGaZnO4", "space_group": "R3m", "lattice_lengths_A": [3.31, 3.31, 25.721], "face": "(11-20)", "cells_in_the_ending": 1, "outer_planes_before_relaxing": "InGaZnO₄, InGaZnO₄ at 1.7 Å", "on_the_relaxed_bare_face": "each element's outermost atom lies at a depth of 0.0 Å for O, 0.2 Å for In, 0.3 Å for Ga and 0.4 Å for Zn", "note": "The lattice lengths are the unstrained crystal's, and the bare levels the strained film's.", "hse06_gap_eV": 2.99, "r2scan_rvv10_gap_without_spin_orbit_coupling_eV": 1.71, "spin_orbit_coupling_included": true, "bare_ionisation_energy_eV": 7.16, "bare_electron_affinity_eV": 4.17}, "fit": "2 cells of InGaZnO₄(11-20) on 5 of PtO₂(110), with [1-10-1] along [1-1-2], in 100.7 Å² and 364 atoms; the film is strained by +3.4% and −1.0% in the plane and −0.8% along its normal", "values": {"valence_offset_eV": -0.4, "conduction_offset_eV": 0.47, "work_of_separation_J_per_m2": 1.42, "shortest_distance_across_A": 1.93, "interface_dipole_eV": -1.68, "alignment": "straddling (type I), with the lower conduction edge in PtO₂ and the higher valence edge in PtO₂"}, "standard_errors": {}, "definitions": {"valence_offset_eV": "The film's valence edge less the substrate's.", "conduction_offset_eV": "The film's conduction edge less the substrate's.", "work_of_separation_J_per_m2": "The energy to part the interface into two relaxed slabs, with the film still strained.", "shortest_distance_across_A": "The shortest distance between an atom of the substrate and one of the film.", "interface_dipole_eV": "How far joining raises the film's levels against the substrate's, from where a common vacuum level puts them."}, "search": ["the learned potential PET-MAD, with D3's dispersion, relaxed 32 placings, and has a work of separation of 1.36 J/m² for this one", "PtO₂ ends, before relaxing and in one cell of its face, in O, O at 0.9 Å, Pt₂ at 1.2 Å, O at 1.5 Å", "InGaZnO₄ ends, before relaxing and in one cell of its face, in InGaZnO₄, InGaZnO₄ at 1.7 Å"], "other_endings": [], "bonding": "shortest distance across 1.93 Å (Ga–O, the film's atom first); contacts within 1.17 times their covalent radii and 0.7 Å of both atoms' shortest: Ga–O 1.0 per nm² at 1.93 Å, Zn–O 2.0 per nm² at 2.00–2.16 Å, O–Pt 4.0 per nm² at 2.00–2.16 Å, In–O 1.0 per nm² at 2.11 Å, In–Pt 1.0 per nm² at 2.63 Å", "structure": {"cell_A": [[-6.309, 6.383, 0.0], [-9.463, -6.383, 0.0], [0.0, 0.0, 53.76]], "symbols": "O O Pt Pt O O O O Pt Pt O O O O Pt Pt O O O O Pt Pt O O O O Pt Pt O O O O Pt Pt O O O O Pt Pt O O O O Pt Pt O O O O Pt Pt O O O O Pt Pt O O O O Pt Pt O O O O Pt Pt O O O O Pt Pt O O O O Pt Pt O O O O Pt Pt O O O O Pt Pt O O O O Pt Pt O O O O Pt Pt O O O O Pt Pt O O O O Pt Pt O O O O Pt Pt O O O O Pt Pt O O O O Pt Pt O O O O Pt Pt O O O O Pt Pt O O O O Pt Pt O O O O Pt Pt O O O O Pt Pt O O O O Pt Pt O O O O Pt Pt O O O O Pt Pt O O O O Pt Pt O O O O Pt Pt O O O O Pt Pt O O O O Pt Pt O O Zn In Ga O O O O Zn In Ga O O O O Zn In Ga O O O O Zn In Ga O O O O Zn In Ga O O O O Zn In Ga O O O O Zn In Ga O O O O Zn In Ga O O O O Zn In Ga O O O O Zn In Ga O O O O Zn In Ga O O O O Zn In Ga O O O O Zn In Ga O O O O Zn In Ga O O O O Zn In Ga O O O O Zn In Ga O O O O Zn In Ga O O O O Zn In Ga O O O O Zn In Ga O O O O Zn In Ga O O O O Zn In Ga O O O O Zn In Ga O O O O", "substrate_atoms": 210, "positions_from_the_learned_potential_A": [[-6.31, -3.21, 7.16], [-4.73, -1.15, 8.08], [-6.31, 0.07, 8.35], [-4.73, -3.12, 8.36], [-11.04, 1.29, 8.36], [-6.31, -2.95, 9.61], [-6.31, -0.35, 10.35], [-11.04, 1.91, 11.24], [-6.31, -3.26, 11.56], [-4.73, -0.06, 11.57], [-4.73, -2.04, 11.87], [-12.62, 0.24, 12.78], [-6.31, -3.58, 13.55], [-4.73, -1.28, 14.44], [-6.31, -0.07, 14.76], [-11.04, 3.12, 14.76], [-11.04, 1.15, 15.08], [-6.31, -2.93, 15.97], [-6.31, -0.37, 16.74], [-11.04, 1.93, 17.63], [-6.31, -3.24, 17.95], [-4.73, -0.05, 17.95], [-4.73, -2.03, 18.27], [-12.62, 0.28, 19.16], [-6.31, -3.55, 19.93], [-4.73, -1.25, 20.82], [-6.31, -0.03, 21.14], [-11.04, 3.16, 21.14], [-11.04, 1.18, 21.46], [-6.31, -2.9, 22.35], [-6.31, -0.34, 23.12], [-11.04, 1.9, 24.03], [-6.32, -3.27, 24.29], [-4.74, -0.07, 24.36], [-4.73, -2.05, 24.59], [-12.62, 0.14, 25.58], [-6.32, -3.65, 26.19], [-4.76, -1.32, 27.16], [-12.66, -0.12, 27.64], [-11.0, 3.09, 27.33], [-11.06, 1.13, 27.95], [-6.19, -3.05, 28.55], [-9.47, 3.17, 7.16], [-7.89, 5.24, 8.08], [-3.16, 0.07, 8.35], [-7.89, 3.27, 8.36], [-7.89, 1.29, 8.36], [-9.47, 3.43, 9.61], [-3.15, -0.35, 10.35], [-7.89, 1.91, 11.24], [-9.46, 3.13, 11.56], [-1.58, -0.06, 11.57], [-7.89, 4.34, 11.87], [-9.46, 0.24, 12.78], [-9.46, 2.8, 13.55], [-7.89, 5.1, 14.44], [-3.15, -0.07, 14.76], [-7.89, 3.12, 14.76], [-7.89, 1.15, 15.08], [-9.46, 3.45, 15.97], [-3.15, -0.37, 16.74], [-7.89, 1.93, 17.63], [-9.46, 3.14, 17.95], [-1.58, -0.05, 17.95], [-7.89, 4.35, 18.27], [-9.46, 0.28, 19.16], [-9.46, 2.83, 19.93], [-7.89, 5.14, 20.82], [-3.15, -0.03, 21.14], [-7.89, 3.16, 21.14], [-7.89, 1.18, 21.46], [-9.46, 3.48, 22.35], [-3.15, -0.34, 23.12], [-7.87, 1.9, 24.03], [-9.45, 3.12, 24.28], [-1.57, -0.06, 24.33], [-7.88, 4.34, 24.59], [-9.48, 0.17, 25.62], [-9.43, 2.74, 26.18], [-7.88, 5.04, 27.2], [-9.51, -0.17, 27.65], [-7.9, 3.08, 27.46], [-7.93, 1.09, 28.03], [-9.5, 3.37, 28.56], [-6.31, 3.17, 7.16], [-14.2, -1.15, 8.08], [-9.47, -6.32, 8.35], [-4.73, 3.27, 8.36], [-4.73, 1.29, 8.36], [-6.31, 3.43, 9.61], [-6.31, 6.04, 10.35], [-4.73, 1.91, 11.24], [-6.31, 3.13, 11.56], [-14.2, -0.06, 11.57], [-4.73, 4.34, 11.87], [-6.31, 0.24, 12.78], [-6.31, 2.8, 13.55], [-14.19, -1.28, 14.44], [-6.31, 6.32, 14.76], [-4.73, 3.12, 14.76], [-4.73, 1.15, 15.08], [-6.31, 3.45, 15.97], [-6.31, 6.01, 16.74], [-4.73, 1.93, 17.63], [-6.31, 3.14, 17.95], [-14.19, -0.05, 17.95], [-4.73, 4.35, 18.27], [-6.31, 0.28, 19.16], [-6.31, 2.83, 19.93], [-14.19, -1.25, 20.82], [-6.31, 6.35, 21.14], [-4.73, 3.16, 21.14], [-4.73, 1.18, 21.46], [-6.31, 3.48, 22.35], [-6.31, 6.04, 23.12], [-4.73, 1.91, 24.05], [-6.3, 3.13, 24.32], [-14.2, -0.06, 24.33], [-4.73, 4.35, 24.64], [-6.31, 0.2, 25.65], [-6.31, 2.76, 26.26], [-14.23, -1.34, 27.32], [-6.36, -0.2, 27.71], [-4.78, 3.07, 27.51], [-4.75, 1.08, 28.06], [-6.38, 3.27, 28.7], [-3.16, 3.17, 7.16], [-11.04, -1.15, 8.08], [-12.62, 0.07, 8.35], [-11.04, -3.12, 8.36], [-1.58, 1.29, 8.36], [-12.62, -2.95, 9.61], [-12.62, -0.35, 10.35], [-11.04, -4.47, 11.24], [-3.16, 3.13, 11.56], [-11.04, -0.06, 11.57], [-11.04, -2.04, 11.87], [-3.15, 0.24, 12.78], [-3.15, 2.8, 13.55], [-11.04, -1.28, 14.44], [-12.62, -0.07, 14.76], [-11.04, -3.26, 14.76], [-1.58, 1.15, 15.08], [-12.62, -2.93, 15.97], [-12.62, -0.37, 16.74], [-11.04, -4.45, 17.63], [-3.15, 3.14, 17.95], [-11.04, -0.05, 17.95], [-11.04, -2.03, 18.27], [-3.15, 0.28, 19.16], [-3.15, 2.83, 19.93], [-11.04, -1.25, 20.82], [-12.62, -0.03, 21.14], [-11.04, -3.22, 21.14], [-1.58, 1.18, 21.46], [-12.62, -2.9, 22.35], [-12.62, -0.34, 23.12], [-11.04, -4.47, 24.04], [-3.15, 3.13, 24.33], [-11.04, -0.07, 24.36], [-11.04, -2.04, 24.65], [-3.16, 0.2, 25.55], [-3.15, 2.78, 26.29], [-11.08, -1.34, 27.29], [-3.18, -0.16, 27.54], [-11.04, -3.31, 27.51], [-1.6, 1.08, 27.83], [-3.18, 3.2, 28.68], [-9.47, -3.21, 7.16], [-7.89, -1.15, 8.08], [-9.47, 0.07, 8.35], [-7.89, -3.12, 8.36], [-7.89, -5.1, 8.36], [-9.47, -2.95, 9.61], [-9.46, -0.35, 10.35], [-7.89, -4.47, 11.24], [-9.46, -3.26, 11.56], [-7.89, -0.06, 11.57], [-7.89, -2.04, 11.87], [-9.46, -6.14, 12.78], [-9.46, -3.58, 13.55], [-7.89, -1.28, 14.44], [-9.46, -0.07, 14.76], [-7.89, -3.26, 14.76], [-7.89, -5.24, 15.08], [-9.46, -2.93, 15.97], [-9.46, -0.37, 16.74], [-7.89, -4.45, 17.63], [-9.46, -3.24, 17.95], [-7.89, -0.05, 17.95], [-7.89, -2.03, 18.27], [-9.46, -6.11, 19.16], [-9.46, -3.55, 19.93], [-7.89, -1.25, 20.82], [-9.46, -0.03, 21.14], [-7.89, -3.22, 21.14], [-7.89, -5.2, 21.46], [-9.46, -2.9, 22.35], [-9.46, -0.34, 23.12], [-7.89, -4.48, 24.02], [-9.46, -3.26, 24.32], [-7.88, -0.07, 24.38], [-7.89, -2.05, 24.63], [-9.45, -6.21, 25.5], [-9.47, -3.61, 26.28], [-7.92, -1.37, 27.25], [-6.33, 6.24, 27.64], [-7.87, -3.37, 27.45], [-7.91, -5.3, 27.91], [-9.39, -3.22, 28.76], [-8.82, 1.22, 46.23], [-0.76, -0.09, 46.36], [-3.59, 1.21, 46.33], [-11.36, -4.42, 46.48], [-4.75, 2.65, 46.53], [-2.8, -0.5, 46.6], [-9.73, 2.85, 46.5], [-6.03, 2.73, 44.95], [-9.21, 4.35, 44.97], [-6.13, -0.44, 44.88], [-4.58, 0.61, 44.81], [-7.31, 1.2, 44.98], [-9.74, -5.29, 44.65], [-7.07, 4.49, 44.97], [-8.36, 1.15, 43.22], [-6.78, 5.89, 43.22], [-3.75, 1.1, 43.21], [-2.25, 2.26, 43.23], [-4.91, 2.81, 43.27], [-2.65, -0.57, 43.25], [-9.34, 2.88, 43.25], [-5.98, 2.78, 41.6], [-9.19, 4.34, 41.6], [-6.13, -0.49, 41.6], [-4.56, 0.58, 41.6], [-7.21, 1.2, 41.6], [-9.79, -5.36, 41.6], [-7.01, 4.49, 41.6], [-8.34, 1.18, 39.96], [-6.82, 5.94, 39.96], [-3.76, 1.11, 39.96], [-2.19, 2.18, 39.96], [-4.85, 2.79, 39.96], [-2.69, -0.57, 39.96], [-9.38, 2.89, 39.96], [-5.98, 2.78, 38.32], [-9.19, 4.34, 38.32], [-6.13, -0.49, 38.32], [-4.56, 0.58, 38.32], [-7.21, 1.2, 38.32], [-9.79, -5.36, 38.32], [-7.01, 4.49, 38.32], [-8.34, 1.18, 36.68], [-6.82, 5.94, 36.68], [-3.76, 1.11, 36.68], [-2.19, 2.18, 36.68], [-4.85, 2.79, 36.68], [-2.69, -0.57, 36.68], [-9.38, 2.89, 36.68], [-5.98, 2.78, 35.04], [-9.19, 4.34, 35.04], [-6.13, -0.49, 35.03], [-4.56, 0.58, 35.04], [-7.21, 1.2, 35.04], [-9.79, -5.36, 35.04], [-7.01, 4.49, 35.04], [-8.33, 1.19, 33.38], [-6.86, 5.95, 33.39], [-3.78, 1.09, 33.36], [-2.18, 2.13, 33.44], [-4.91, 2.78, 33.4], [-2.7, -0.62, 33.37], [-9.38, 2.89, 33.47], [-6.14, 2.88, 31.77], [-9.27, 4.2, 31.72], [-6.05, -0.51, 31.62], [-4.47, 0.47, 31.73], [-7.15, 1.18, 31.78], [-9.62, -5.38, 31.81], [-7.21, 4.65, 31.54], [-8.25, 1.03, 30.16], [-0.99, -0.02, 30.1], [-3.86, 1.38, 30.15], [-2.1, 1.77, 30.51], [-4.72, 2.95, 30.55], [-3.14, -0.36, 29.52], [-9.55, 2.33, 30.73], [-13.55, -1.97, 46.23], [-5.49, -3.28, 46.36], [-8.32, -1.98, 46.33], [-6.63, -1.23, 46.48], [-9.48, -0.54, 46.53], [-7.53, -3.69, 46.6], [-14.46, -0.34, 46.5], [-10.76, -0.46, 44.95], [-13.94, 1.16, 44.97], [-10.86, -3.63, 44.88], [-9.31, -2.58, 44.81], [-12.04, -1.99, 44.98], [-5.01, -2.1, 44.65], [-11.8, 1.3, 44.97], [-13.09, -2.04, 43.22], [-11.52, 2.7, 43.22], [-8.48, -2.09, 43.21], [-6.98, -0.94, 43.23], [-9.64, -0.38, 43.27], [-7.39, -3.76, 43.25], [-14.07, -0.32, 43.25], [-10.71, -0.41, 41.6], [-13.92, 1.15, 41.6], [-10.86, -3.68, 41.6], [-9.29, -2.61, 41.6], [-11.95, -2.0, 41.6], [-5.06, -2.17, 41.6], [-11.74, 1.29, 41.6], [-13.07, -2.01, 39.96], [-11.56, 2.75, 39.96], [-8.49, -2.08, 39.96], [-6.92, -1.01, 39.96], [-9.58, -0.4, 39.96], [-7.42, -3.77, 39.96], [-14.11, -0.3, 39.96], [-10.71, -0.41, 38.32], [-13.92, 1.15, 38.32], [-10.86, -3.68, 38.32], [-9.29, -2.61, 38.32], [-11.95, -2.0, 38.32], [-5.06, -2.17, 38.32], [-11.74, 1.29, 38.32], [-13.07, -2.01, 36.68], [-11.56, 2.75, 36.68], [-8.49, -2.08, 36.68], [-6.92, -1.01, 36.68], [-9.58, -0.4, 36.68], [-7.42, -3.77, 36.68], [-14.11, -0.3, 36.68], [-10.71, -0.41, 35.04], [-13.92, 1.15, 35.04], [-10.86, -3.68, 35.03], [-9.29, -2.61, 35.04], [-11.95, -2.0, 35.04], [-5.06, -2.17, 35.04], [-11.74, 1.29, 35.04], [-13.13, -2.07, 33.44], [-11.56, 2.78, 33.42], [-8.45, -2.06, 33.4], [-6.86, -1.02, 33.34], [-9.54, -0.37, 33.42], [-7.42, -3.75, 33.47], [-14.13, -0.36, 33.41], [-10.7, -0.51, 31.81], [-13.88, 1.17, 31.84], [-10.84, -3.63, 31.83], [-9.37, -2.4, 31.76], [-11.94, -2.01, 31.85], [-5.07, -2.22, 31.66], [-11.78, 1.13, 31.95], [-13.04, -1.96, 30.22], [-11.58, 2.4, 30.23], [-8.42, -2.14, 30.07], [-6.82, -0.67, 29.81], [-9.48, -0.55, 29.67], [-7.34, -3.55, 30.62], [-12.74, -0.2, 29.61]], "relaxed_positions_A": [[-6.31, -3.21, 7.16], [-4.73, -1.15, 8.08], [-6.31, 0.07, 8.35], [-4.73, -3.12, 8.36], [-11.04, 1.29, 8.36], [-6.31, -2.95, 9.61], [-6.31, -0.35, 10.35], [-11.04, 1.91, 11.24], [-6.31, -3.26, 11.56], [-4.73, -0.06, 11.57], [-4.73, -2.04, 11.87], [-12.62, 0.24, 12.78], [-6.31, -3.58, 13.55], [-4.73, -1.28, 14.44], [-6.31, -0.07, 14.76], [-11.04, 3.12, 14.76], [-11.04, 1.15, 15.08], [-6.31, -2.93, 15.97], [-6.31, -0.37, 16.74], [-11.04, 1.93, 17.63], [-6.31, -3.24, 17.95], [-4.73, -0.05, 17.95], [-4.73, -2.03, 18.27], [-12.62, 0.28, 19.16], [-6.31, -3.55, 19.93], [-4.73, -1.25, 20.82], [-6.31, -0.03, 21.14], [-11.04, 3.16, 21.14], [-11.04, 1.18, 21.46], [-6.31, -2.9, 22.35], [-6.31, -0.34, 23.12], [-11.04, 1.9, 24.01], [-6.31, -3.26, 24.29], [-4.73, -0.06, 24.35], [-4.73, -2.05, 24.6], [-12.62, 0.17, 25.58], [-6.31, -3.61, 26.22], [-4.76, -1.29, 27.15], [-12.66, -0.1, 27.64], [-11.0, 3.12, 27.34], [-11.05, 1.15, 27.96], [-6.19, -3.03, 28.56], [-9.47, 3.17, 7.16], [-7.89, 5.24, 8.08], [-3.16, 0.07, 8.35], [-7.89, 3.27, 8.36], [-7.89, 1.29, 8.36], [-9.47, 3.43, 9.61], [-3.15, -0.35, 10.35], [-7.89, 1.91, 11.24], [-9.46, 3.13, 11.56], [-1.58, -0.06, 11.57], [-7.89, 4.34, 11.87], [-9.46, 0.24, 12.78], [-9.46, 2.8, 13.55], [-7.89, 5.1, 14.44], [-3.15, -0.07, 14.76], [-7.89, 3.12, 14.76], [-7.89, 1.15, 15.08], [-9.46, 3.45, 15.97], [-3.15, -0.37, 16.74], [-7.89, 1.93, 17.63], [-9.46, 3.14, 17.95], [-1.58, -0.05, 17.95], [-7.89, 4.35, 18.27], [-9.46, 0.28, 19.16], [-9.46, 2.83, 19.93], [-7.89, 5.14, 20.82], [-3.15, -0.03, 21.14], [-7.89, 3.16, 21.14], [-7.89, 1.18, 21.46], [-9.46, 3.48, 22.35], [-3.15, -0.34, 23.12], [-7.87, 1.91, 24.02], [-9.45, 3.12, 24.29], [-1.57, -0.05, 24.32], [-7.88, 4.34, 24.59], [-9.48, 0.18, 25.61], [-9.42, 2.75, 26.2], [-7.88, 5.08, 27.15], [-9.5, -0.15, 27.63], [-7.89, 3.11, 27.45], [-7.93, 1.12, 28.02], [-9.48, 3.46, 28.54], [-6.31, 3.17, 7.16], [-14.2, -1.15, 8.08], [-9.47, -6.32, 8.35], [-4.73, 3.27, 8.36], [-4.73, 1.29, 8.36], [-6.31, 3.43, 9.61], [-6.31, 6.04, 10.35], [-4.73, 1.91, 11.24], [-6.31, 3.13, 11.56], [-14.2, -0.06, 11.57], [-4.73, 4.34, 11.87], [-6.31, 0.24, 12.78], [-6.31, 2.8, 13.55], [-14.19, -1.28, 14.44], [-6.31, 6.32, 14.76], [-4.73, 3.12, 14.76], [-4.73, 1.15, 15.08], [-6.31, 3.45, 15.97], [-6.31, 6.01, 16.74], [-4.73, 1.93, 17.63], [-6.31, 3.14, 17.95], [-14.19, -0.05, 17.95], [-4.73, 4.35, 18.27], [-6.31, 0.28, 19.16], [-6.31, 2.83, 19.93], [-14.19, -1.25, 20.82], [-6.31, 6.35, 21.14], [-4.73, 3.16, 21.14], [-4.73, 1.18, 21.46], [-6.31, 3.48, 22.35], [-6.31, 6.04, 23.12], [-4.73, 1.92, 24.03], [-6.3, 3.13, 24.32], [-14.2, -0.06, 24.32], [-4.73, 4.35, 24.64], [-6.31, 0.21, 25.64], [-6.31, 2.8, 26.28], [-14.23, -1.3, 27.29], [-6.36, -0.17, 27.69], [-4.77, 3.11, 27.5], [-4.74, 1.11, 28.04], [-6.38, 3.32, 28.69], [-3.16, 3.17, 7.16], [-11.04, -1.15, 8.08], [-12.62, 0.07, 8.35], [-11.04, -3.12, 8.36], [-1.58, 1.29, 8.36], [-12.62, -2.95, 9.61], [-12.62, -0.35, 10.35], [-11.04, -4.47, 11.24], [-3.16, 3.13, 11.56], [-11.04, -0.06, 11.57], [-11.04, -2.04, 11.87], [-3.15, 0.24, 12.78], [-3.15, 2.8, 13.55], [-11.04, -1.28, 14.44], [-12.62, -0.07, 14.76], [-11.04, -3.26, 14.76], [-1.58, 1.15, 15.08], [-12.62, -2.93, 15.97], [-12.62, -0.37, 16.74], [-11.04, -4.45, 17.63], [-3.15, 3.14, 17.95], [-11.04, -0.05, 17.95], [-11.04, -2.03, 18.27], [-3.15, 0.28, 19.16], [-3.15, 2.83, 19.93], [-11.04, -1.25, 20.82], [-12.62, -0.03, 21.14], [-11.04, -3.22, 21.14], [-1.58, 1.18, 21.46], [-12.62, -2.9, 22.35], [-12.62, -0.34, 23.12], [-11.04, -4.46, 24.02], [-3.15, 3.13, 24.33], [-11.05, -0.07, 24.35], [-11.04, -2.04, 24.66], [-3.16, 0.22, 25.54], [-3.16, 2.81, 26.3], [-11.08, -1.31, 27.27], [-3.17, -0.14, 27.53], [-11.05, -3.28, 27.5], [-1.62, 1.11, 27.82], [-3.17, 3.24, 28.68], [-9.47, -3.21, 7.16], [-7.89, -1.15, 8.08], [-9.47, 0.07, 8.35], [-7.89, -3.12, 8.36], [-7.89, -5.1, 8.36], [-9.47, -2.95, 9.61], [-9.46, -0.35, 10.35], [-7.89, -4.47, 11.24], [-9.46, -3.26, 11.56], [-7.89, -0.06, 11.57], [-7.89, -2.04, 11.87], [-9.46, -6.14, 12.78], [-9.46, -3.58, 13.55], [-7.89, -1.28, 14.44], [-9.46, -0.07, 14.76], [-7.89, -3.26, 14.76], [-7.89, -5.24, 15.08], [-9.46, -2.93, 15.97], [-9.46, -0.37, 16.74], [-7.89, -4.45, 17.63], [-9.46, -3.24, 17.95], [-7.89, -0.05, 17.95], [-7.89, -2.03, 18.27], [-9.46, -6.11, 19.16], [-9.46, -3.55, 19.93], [-7.89, -1.25, 20.82], [-9.46, -0.03, 21.14], [-7.89, -3.22, 21.14], [-7.89, -5.2, 21.46], [-9.46, -2.9, 22.35], [-9.46, -0.34, 23.12], [-7.89, -4.47, 24.0], [-9.46, -3.25, 24.33], [-7.88, -0.06, 24.37], [-7.88, -2.05, 24.64], [-9.45, -6.2, 25.49], [-9.46, -3.61, 26.29], [-7.91, -1.33, 27.25], [-6.34, 6.28, 27.65], [-7.87, -3.33, 27.45], [-7.91, -5.26, 27.92], [-9.41, -3.21, 28.74], [-8.83, 1.22, 46.23], [-0.77, -0.08, 46.36], [-3.6, 1.21, 46.33], [-11.37, -4.41, 46.48], [-4.75, 2.65, 46.53], [-2.81, -0.5, 46.6], [-9.74, 2.86, 46.49], [-6.03, 2.73, 44.95], [-9.22, 4.36, 44.96], [-6.13, -0.43, 44.88], [-4.58, 0.61, 44.8], [-7.31, 1.2, 44.97], [-9.74, -5.29, 44.65], [-7.07, 4.5, 44.97], [-8.36, 1.15, 43.21], [-6.79, 5.89, 43.21], [-3.75, 1.11, 43.21], [-2.26, 2.26, 43.23], [-4.92, 2.82, 43.27], [-2.66, -0.56, 43.25], [-9.35, 2.88, 43.24], [-5.98, 2.78, 41.6], [-9.2, 4.35, 41.6], [-6.13, -0.48, 41.6], [-4.57, 0.59, 41.6], [-7.22, 1.2, 41.6], [-9.79, -5.36, 41.6], [-7.02, 4.49, 41.6], [-8.35, 1.19, 39.96], [-6.83, 5.94, 39.96], [-3.77, 1.11, 39.96], [-2.2, 2.18, 39.96], [-4.86, 2.8, 39.96], [-2.7, -0.57, 39.96], [-9.38, 2.89, 39.96], [-5.98, 2.78, 38.32], [-9.2, 4.35, 38.32], [-6.13, -0.48, 38.31], [-4.57, 0.59, 38.31], [-7.22, 1.2, 38.32], [-9.79, -5.36, 38.32], [-7.02, 4.49, 38.32], [-8.35, 1.19, 36.67], [-6.83, 5.94, 36.67], [-3.77, 1.11, 36.67], [-2.2, 2.18, 36.67], [-4.86, 2.8, 36.67], [-2.7, -0.57, 36.67], [-9.38, 2.89, 36.67], [-5.98, 2.78, 35.03], [-9.2, 4.35, 35.03], [-6.13, -0.48, 35.03], [-4.57, 0.59, 35.03], [-7.22, 1.2, 35.03], [-9.79, -5.36, 35.03], [-7.02, 4.49, 35.03], [-8.34, 1.21, 33.39], [-6.87, 5.95, 33.39], [-3.79, 1.09, 33.36], [-2.2, 2.14, 33.44], [-4.92, 2.78, 33.4], [-2.71, -0.62, 33.36], [-9.39, 2.9, 33.44], [-6.15, 2.89, 31.77], [-9.28, 4.23, 31.7], [-6.05, -0.5, 31.6], [-4.47, 0.48, 31.73], [-7.16, 1.19, 31.79], [-9.63, -5.37, 31.83], [-7.21, 4.65, 31.54], [-8.24, 1.03, 30.16], [-0.97, -0.0, 30.1], [-3.85, 1.39, 30.15], [-2.09, 1.8, 30.5], [-4.73, 2.95, 30.54], [-3.13, -0.34, 29.52], [-9.54, 2.38, 30.63], [-13.56, -1.97, 46.23], [-5.5, -3.28, 46.36], [-8.33, -1.98, 46.33], [-6.63, -1.22, 46.48], [-9.49, -0.54, 46.53], [-7.54, -3.69, 46.6], [-14.47, -0.33, 46.49], [-10.77, -0.46, 44.95], [-13.95, 1.16, 44.96], [-10.87, -3.63, 44.88], [-9.32, -2.58, 44.8], [-12.05, -1.99, 44.97], [-5.01, -2.09, 44.65], [-11.8, 1.3, 44.97], [-13.1, -2.04, 43.21], [-11.52, 2.7, 43.21], [-8.49, -2.08, 43.21], [-6.99, -0.93, 43.23], [-9.65, -0.37, 43.27], [-7.39, -3.75, 43.25], [-14.08, -0.31, 43.24], [-10.71, -0.41, 41.6], [-13.93, 1.16, 41.6], [-10.86, -3.68, 41.6], [-9.3, -2.6, 41.6], [-11.95, -1.99, 41.6], [-5.06, -2.17, 41.6], [-11.75, 1.3, 41.6], [-13.08, -2.0, 39.96], [-11.56, 2.75, 39.96], [-8.5, -2.08, 39.96], [-6.93, -1.01, 39.96], [-9.59, -0.4, 39.96], [-7.43, -3.76, 39.96], [-14.11, -0.3, 39.96], [-10.71, -0.41, 38.32], [-13.93, 1.16, 38.32], [-10.86, -3.68, 38.31], [-9.3, -2.6, 38.31], [-11.95, -1.99, 38.32], [-5.06, -2.17, 38.32], [-11.75, 1.3, 38.32], [-13.08, -2.0, 36.67], [-11.56, 2.75, 36.67], [-8.5, -2.08, 36.67], [-6.93, -1.01, 36.67], [-9.59, -0.4, 36.67], [-7.43, -3.76, 36.67], [-14.11, -0.3, 36.67], [-10.71, -0.41, 35.03], [-13.93, 1.16, 35.03], [-10.86, -3.68, 35.03], [-9.3, -2.6, 35.03], [-11.95, -1.99, 35.03], [-5.06, -2.17, 35.03], [-11.75, 1.3, 35.03], [-13.15, -2.06, 33.45], [-11.58, 2.79, 33.42], [-8.45, -2.05, 33.4], [-6.86, -1.02, 33.32], [-9.54, -0.36, 33.42], [-7.43, -3.75, 33.46], [-14.14, -0.34, 33.39], [-10.73, -0.49, 31.84], [-13.89, 1.17, 31.82], [-10.87, -3.62, 31.85], [-9.4, -2.4, 31.78], [-11.96, -2.0, 31.85], [-5.08, -2.21, 31.64], [-11.77, 1.17, 31.94], [-13.06, -1.93, 30.22], [-11.6, 2.43, 30.23], [-8.5, -2.16, 30.09], [-6.78, -0.57, 29.77], [-9.48, -0.55, 29.67], [-7.37, -3.54, 30.6], [-12.76, -0.15, 29.64]], "largest_force_eV_per_A": 0.035}, "notes_on_the_results": {"warnings": ["The slab of PtO₂ carries a field, by which its levels are put 0.22 eV higher at the interface than in its middle. The values are less sure for that.", "Alone, the slab of PtO₂ has states deep in its gap, as a face that isn't fully reconstructed does. Its bare levels, the dipole and the work may therefore be far from a real surface's, and so may the line-up where the crystals hardly bond.", "The joined cell has next to no gap in r²SCAN, so the offsets depend on how the states there are filled.", "The joined cell has rearranged, moving an atom of O in InGaZnO₄ by 1.4 Å, and another search could end elsewhere.", "The crystals have begun to react or mix, and the values include that. These atoms have lost at least half of their shortest bonds to their own crystal, and are bonded to the other: 1 O of InGaZnO₄ (from In to Pt)."]}, "run_times": ["structure search with the learned potential PET-MAD and D3 (364 atoms): 2,213 s on 16 vCPUs (AMD EPYC).", "r²SCAN+rVV10 potentials and edges of a bulk crystal in our DFT code, 2 runs (6 to 7 atoms): 5 to 7 s each on 16 vCPUs (AMD EPYC).", "HSE06 band edges of a bulk crystal in our DFT code, 2 runs (6 to 7 atoms): 6 to 10 s each on 16 vCPUs (AMD EPYC).", "r²SCAN+rVV10 relaxation of a slab in our DFT code, 3 runs (154 to 364 atoms): 142 to 1,485 s each on 16 vCPUs (AMD EPYC).", "r²SCAN+rVV10 single point of a slab in our DFT code (364 atoms): 431 s on 60 vCPUs (AMD EPYC).", "r²SCAN+rVV10 single point of a slab in our DFT code, 2 runs (154 to 210 atoms): 126 to 281 s each on 16 vCPUs (AMD EPYC)."]}